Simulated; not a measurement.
{"material": "C2/m Ni₃Sn₄(100) on P2₁ AsS₂(100)", "family": "metals on semiconductors and insulators", "design": {"substrate": "AsS2", "film": "Ni3Sn4", "fit": 1}, "method": "One abrupt interface between two stoichiometric slabs in vacuum, at 0 K, with the film strained to the substrate. Indices are on the axes of each space group's standard setting. Each crystal was relaxed beforehand in r²SCAN+rVV10 in VASP. The learned potential PET-MAD ranked its faces and endings, and with D3 chose the arrangement, and but for magnetic metals and some other magnets set the film's thinning and inner displacements and each slab's far face, which DFT holds as they are. r²SCAN+rVV10 in our DFT code (PAW, 480 eV, dipole correction) relaxed up to 6 Å on each side of the interface, and the same atoms of each slab alone, for up to three pairs of endings. The values are those of the pair with the highest work of separation less the cost of its two cuts, which is the potential's less what the bare slabs gain in DFT. That pair's bare film is then compared, by its shape, with a table, made once beforehand, of the substrates that this library's calculations relaxed for the same cut of its face. Here the most like of them lies clearly above the lowest in a cell that tiles this one, of those with no more paired anions. So the film is also started from that lowest slab, strained to fit, and relaxed and run in the same way as the search's. It ends 0.46 J/m² lower, so the work of separation, the film's bare levels and the dipole are that film's. Band edges are those of the unstrained bulk crystals in HSE06, plus any spin–orbit shift, lined up by the atoms' potentials in each slab's middle, and followed to the interface along any field there. The spin–orbit shifts of AsS₂ are from r²SCAN in VASP.", "check_against_measurements": {"summary": "The barriers were compared with published measurements on 249 pairs, whatever face was measured and with a pair's two barriers related by its measured gap, and were 0.45 eV off for electrons and 0.53 for holes (root mean square), with the largest misses on wide gaps. Their differences between two substrates under one metal beat predicting none, though for electrons only narrowly without the gaps of over 5 eV, but those between two metals on one substrate didn't: they were 0.44 eV off against 0.38, though 70% of those measured at 0.2 eV or more had the right sign. The works were compared with those of 62 pairs, mostly from liquid drops on ceramics or glass and then raised by 28% (the median by which the solid metals' calculated surface energies exceed their liquids' measured surface tensions), and were 0.76 J/m² too high on average, most of all on nitrides, SiC and diamond, and their differences were worse than predicting none (1.04 against 0.54 J/m²). The dipole is unchecked. Where two metals' barriers were calculated to differ by 0.65 eV or more, the measured difference was typically a third of that, so a ranking of metals is the calculation's, and may not hold in real contacts. The 25 electron barriers that were calculated at 0.6 eV or less, with 1.5 eV or more for holes, were 0.5 eV too low on average. About a fifth of the library was added after this comparison: most of its magnets, ordered alloys and semimetals, every crystal of over 24 atoms, and those with Pr, Nd or a noble gas. Eleven electron barriers with those metals, seven of them Cr's, were then 0.77 eV off, or 0.43 without Cr on BN, which was 2.2 eV too low. Three more were stopped unfinished.", "properties": {"electron barrier": {"bar": "missed, with an error in a change of substrate of 0.63 eV, against a bar of 0.40 and 1.31 for predicting no change", "least_change_taken_as_resolved": "0.65 eV"}, "hole barrier": {"bar": "missed, with an error in a change of substrate of 0.80 eV, against a bar of 0.40 and 1.71 for predicting no change", "least_change_taken_as_resolved": "0.8 eV"}}, "failed": {"a barrier's change between two metals on one substrate": "an error of 0.44 eV, against a bar of 0.40 and 0.38 for predicting no change", "work of separation": "an error in a change of 1.04 J/m², against a bar of 0.45 and 0.54 for predicting no change"}}, "known_limit": "Against measurements of liquid metals on crystals with a gap, this method's works of separation did worse than predicting no change. They are those of ideal, clean faces, and can be many times the measured ones, above all on diamond, SiC and nitrides.", "warnings": ["Nothing tests how far the two crystals would react in time, or whether this interface could be grown. Other faces, endings or oxygen contents can give very different values."], "caution": "Some of these results are doubtful; see the notes after them.", "substrate": {"formula": "AsS2", "space_group": "P2_1", "lattice_lengths_A": [7.142, 9.996, 7.942], "face": "(100)", "cells_in_the_ending": 1, "outer_planes_before_relaxing": "As, S₂ at 1.5 Å, S₂ at 1.9 Å, AsS₂ at 2.3 Å", "on_the_relaxed_bare_face": "each element's outermost atom lies at a depth of 0.0 Å for As and 0.8 Å for S", "hse06_gap_eV": 2.05, "r2scan_rvv10_gap_without_spin_orbit_coupling_eV": 1.44, "spin_orbit_coupling_included": true, "bare_ionisation_energy_eV": 5.92, "bare_electron_affinity_eV": 3.87}, "film": {"formula": "Ni3Sn4", "space_group": "C2/m", "lattice_lengths_A": [12.135, 4.041, 5.201], "face": "(100)", "cells_in_the_ending": 1, "outer_planes_before_relaxing": "Ni, Sn at 0.8 Å, Sn at 2.0 Å, Ni at 2.5 Å", "on_the_relaxed_bare_face": "each element's outermost atom lies at a depth of 0.0 Å for Ni and 0.4 Å for Sn", "note": "The lattice lengths are the unstrained crystal's, and the bare levels the strained film's.", "bare_work_function_eV": 4.36}, "fit": "4 cells of Ni₃Sn₄(100) on 1 of AsS₂(100), with [010] along [001], in 79.4 Å² and 152 atoms; the film is strained by −1.7% and −3.9% in the plane and +2.6% along its normal", "values": {"electron_barrier_eV": 0.82, "hole_barrier_eV": 1.23, "work_of_separation_J_per_m2": 1.35, "shortest_distance_across_A": 2.13, "interface_dipole_eV": -0.33}, "standard_errors": {}, "definitions": {"electron_barrier_eV": "The substrate's conduction edge less the Fermi level.", "hole_barrier_eV": "The Fermi level less the substrate's valence edge.", "work_of_separation_J_per_m2": "The energy to part the interface into two relaxed slabs, with the film still strained.", "shortest_distance_across_A": "The shortest distance between an atom of the substrate and one of the film.", "interface_dipole_eV": "How far joining raises the film's levels against the substrate's, from where a common vacuum level puts them."}, "search": ["the learned potential PET-MAD, with D3's dispersion, relaxed 48 placings of 3 pairs of endings, and has a work of separation of 1.77 J/m² for this one, against its own bare slabs", "AsS₂ ends, before relaxing and in one cell of its face, in As, S₂ at 1.5 Å, S₂ at 1.9 Å, AsS₂ at 2.3 Å", "Ni₃Sn₄ ends, before relaxing and in one cell of its face, in Ni, Sn at 0.8 Å, Sn at 2.0 Å, Ni at 2.5 Å"], "other_endings": ["with Ni₃Sn₄ ending in Sn, Ni at 0.8 Å, Sn at 1.7 Å, Sn at 2.9 Å, the search's own cells rank 0.72 J/m² behind in the same DFT, and that pair was taken no further", "with Ni₃Sn₄ ending in Sn, Ni at 0.5 Å, Ni at 1.3 Å, Sn at 1.8 Å, the search's own cells rank 0.84 J/m² behind in the same DFT, and that pair was taken no further"], "bonding": "shortest distance across 2.13 Å (Ni–S, the film's atom first); contacts within 1.17 times their covalent radii and 0.7 Å of both atoms' shortest: Ni–S 8.8 per nm² at 2.13–2.34 Å, Ni–As 1.3 per nm² at 2.30 Å, Sn–S 1.3 per nm² at 2.59 Å, Sn–As 1.3 per nm² at 2.67 Å", "structure": {"cell_A": [[7.942, 0.0, 0.0], [0.0, 9.996, 0.0], [0.0, 0.0, 53.76]], "symbols": "As S S S S S As S As S S As As S S As S As S S S S S As As S S S S S As S As S S As As S S As S As S S S S S As As S S S S S As S As S S As As S S As S As S S S S S As As S S S S S As S As S S As As S S As S As S S S S S As Sn Sn Ni Ni Sn Sn Ni Sn Sn Ni Ni Sn Sn Ni Sn Sn Ni Ni Sn Sn Ni Sn Sn Ni Ni Sn Sn Ni Sn Sn Ni Ni Sn Sn Ni Sn Sn Ni Ni Sn Sn Ni Sn Sn Ni Ni Sn Sn Ni Sn Sn Ni Ni Sn Sn Ni", "substrate_atoms": 96, "positions_from_the_learned_potential_A": [[3.02, 2.95, 7.21], [4.97, 2.15, 8.17], [1.28, 2.42, 8.63], [3.28, 5.03, 8.02], [6.81, 5.02, 8.36], [4.74, 0.19, 8.68], [6.96, 7.23, 8.85], [1.32, 0.41, 8.98], [4.92, 4.83, 9.66], [5.08, 7.08, 10.12], [0.79, 7.19, 10.31], [3.14, 0.03, 10.38], [0.93, 5.04, 10.92], [3.22, 2.14, 11.13], [6.78, 2.11, 11.14], [7.02, 9.88, 11.48], [2.78, 5.27, 12.28], [4.99, 2.12, 12.61], [7.2, 4.97, 12.55], [5.2, 9.89, 12.9], [0.87, 9.88, 12.9], [2.76, 7.08, 13.21], [7.15, 6.78, 13.45], [0.97, 2.05, 13.49], [1.08, 7.04, 14.82], [2.84, 1.79, 14.86], [7.23, 2.08, 15.1], [1.18, 4.88, 15.4], [4.8, 4.89, 15.41], [2.79, 9.94, 15.72], [5.02, 7.11, 15.75], [7.18, 0.23, 15.95], [2.98, 4.86, 16.84], [3.21, 7.08, 17.23], [6.79, 7.11, 17.24], [1.08, 9.95, 17.34], [6.91, 4.95, 17.83], [1.2, 2.11, 17.92], [4.78, 2.08, 17.94], [5.02, 9.86, 18.32], [0.81, 5.23, 19.22], [2.98, 2.12, 19.41], [5.21, 4.94, 19.44], [3.2, 9.89, 19.76], [6.82, 9.88, 19.76], [0.76, 7.08, 20.07], [5.16, 6.78, 20.31], [6.92, 2.05, 20.35], [7.02, 7.04, 21.68], [0.84, 1.79, 21.72], [5.23, 2.08, 21.95], [7.12, 4.88, 22.26], [2.8, 4.89, 22.27], [0.79, 9.94, 22.58], [3.02, 7.11, 22.61], [5.18, 0.23, 22.81], [0.98, 4.86, 23.7], [1.22, 7.08, 24.09], [4.79, 7.11, 24.1], [7.03, 9.95, 24.19], [4.91, 4.95, 24.69], [7.15, 2.11, 24.78], [2.78, 2.08, 24.79], [3.02, 9.86, 25.18], [6.76, 5.23, 26.07], [0.98, 2.12, 26.27], [3.21, 4.94, 26.3], [1.2, 9.89, 26.61], [4.82, 9.88, 26.62], [6.71, 7.08, 26.93], [3.16, 6.78, 27.16], [4.92, 2.05, 27.2], [5.02, 7.04, 28.53], [6.78, 1.79, 28.57], [3.23, 2.08, 28.81], [5.08, 4.9, 29.16], [0.76, 4.91, 29.19], [6.81, 9.92, 29.37], [1.07, 7.1, 29.62], [3.22, 0.22, 29.66], [6.87, 4.89, 30.57], [7.11, 7.12, 30.96], [2.74, 7.07, 31.23], [5.11, 9.84, 30.93], [2.94, 4.92, 31.9], [5.16, 1.95, 31.7], [0.74, 2.37, 31.62], [1.91, 0.84, 32.81], [4.65, 5.1, 33.29], [6.91, 2.24, 33.09], [0.8, 4.99, 33.27], [7.74, 0.09, 33.58], [2.87, 2.03, 34.51], [4.32, 8.82, 33.96], [0.67, 6.92, 33.95], [2.94, 7.3, 34.87], [2.16, 9.72, 46.55], [0.17, 6.9, 45.58], [0.17, 9.35, 44.78], [2.16, 5.8, 44.03], [2.16, 8.27, 43.54], [0.18, 5.52, 42.38], [2.16, 6.85, 41.47], [4.14, 8.2, 40.62], [2.14, 5.39, 39.42], [2.15, 7.87, 38.91], [4.1, 9.35, 38.17], [0.14, 6.85, 37.48], [2.12, 9.17, 36.56], [0.02, 0.14, 35.66], [2.16, 4.72, 46.55], [0.17, 1.9, 45.58], [0.17, 4.35, 44.78], [2.16, 0.8, 44.03], [2.16, 3.27, 43.54], [0.18, 0.53, 42.38], [2.16, 1.85, 41.47], [4.13, 3.21, 40.57], [2.13, 0.43, 39.47], [2.17, 2.89, 38.79], [4.17, 4.33, 38.02], [0.11, 1.84, 37.45], [2.23, 3.99, 36.29], [0.34, 5.4, 35.44], [6.13, 9.72, 46.55], [4.14, 6.9, 45.58], [4.14, 9.35, 44.78], [6.13, 5.8, 44.03], [6.13, 8.27, 43.54], [4.15, 5.52, 42.38], [6.13, 6.85, 41.47], [0.17, 8.2, 40.59], [6.16, 5.4, 39.42], [6.11, 7.89, 38.91], [0.13, 9.34, 38.15], [4.17, 6.8, 37.56], [5.95, 9.05, 36.41], [4.03, 0.45, 35.47], [6.13, 4.72, 46.55], [4.14, 1.9, 45.58], [4.14, 4.35, 44.78], [6.13, 0.8, 44.03], [6.13, 3.27, 43.54], [4.15, 0.53, 42.38], [6.13, 1.85, 41.47], [0.19, 3.19, 40.55], [6.12, 0.42, 39.46], [6.14, 2.92, 38.89], [0.19, 4.35, 37.99], [4.22, 1.83, 37.51], [6.18, 4.15, 36.25], [4.14, 5.45, 35.4]], "relaxed_positions_A": [[3.02, 2.95, 7.21], [4.97, 2.15, 8.17], [1.28, 2.42, 8.63], [3.28, 5.03, 8.02], [6.81, 5.02, 8.36], [4.74, 0.19, 8.68], [6.96, 7.23, 8.85], [1.32, 0.41, 8.98], [4.92, 4.83, 9.66], [5.08, 7.08, 10.12], [0.79, 7.19, 10.31], [3.14, 0.03, 10.38], [0.93, 5.04, 10.92], [3.22, 2.14, 11.13], [6.78, 2.11, 11.14], [7.02, 9.88, 11.48], [2.78, 5.27, 12.28], [4.99, 2.12, 12.61], [7.2, 4.97, 12.55], [5.2, 9.89, 12.9], [0.87, 9.88, 12.9], [2.76, 7.08, 13.21], [7.15, 6.78, 13.45], [0.97, 2.05, 13.49], [1.08, 7.04, 14.82], [2.84, 1.79, 14.86], [7.23, 2.08, 15.1], [1.18, 4.88, 15.4], [4.8, 4.89, 15.41], [2.79, 9.94, 15.72], [5.02, 7.11, 15.75], [7.18, 0.23, 15.95], [2.98, 4.86, 16.84], [3.21, 7.08, 17.23], [6.79, 7.11, 17.24], [1.08, 9.95, 17.34], [6.91, 4.95, 17.83], [1.2, 2.11, 17.92], [4.78, 2.08, 17.94], [5.02, 9.86, 18.32], [0.81, 5.23, 19.22], [2.98, 2.12, 19.41], [5.21, 4.94, 19.44], [3.2, 9.89, 19.76], [6.82, 9.88, 19.76], [0.76, 7.08, 20.07], [5.16, 6.78, 20.31], [6.92, 2.05, 20.35], [7.02, 7.04, 21.68], [0.84, 1.79, 21.72], [5.23, 2.08, 21.95], [7.12, 4.88, 22.26], [2.8, 4.89, 22.27], [0.79, 9.94, 22.58], [3.02, 7.11, 22.61], [5.18, 0.23, 22.81], [0.98, 4.86, 23.7], [1.22, 7.08, 24.09], [4.79, 7.11, 24.1], [7.03, 9.95, 24.19], [4.91, 4.95, 24.69], [7.15, 2.11, 24.78], [2.78, 2.08, 24.79], [3.02, 9.86, 25.18], [6.76, 5.23, 26.07], [0.98, 2.12, 26.27], [3.21, 4.94, 26.3], [1.2, 9.89, 26.61], [4.82, 9.88, 26.62], [6.71, 7.08, 26.93], [3.16, 6.78, 27.16], [4.92, 2.05, 27.2], [5.02, 7.04, 28.53], [6.78, 1.79, 28.57], [3.23, 2.08, 28.81], [5.05, 4.89, 29.14], [0.8, 4.92, 29.15], [6.79, 9.9, 29.38], [1.08, 7.12, 29.61], [3.19, 0.19, 29.61], [6.88, 4.86, 30.52], [7.08, 7.09, 30.88], [2.64, 7.12, 31.31], [5.06, 9.8, 30.91], [2.72, 4.94, 32.01], [5.07, 1.88, 31.76], [0.76, 2.23, 31.5], [1.82, 0.61, 32.63], [4.49, 4.86, 33.35], [6.95, 2.1, 33.02], [0.6, 4.98, 33.35], [7.69, -0.09, 33.41], [2.28, 1.6, 34.73], [4.87, 8.82, 34.19], [0.02, 6.82, 34.03], [3.2, 7.33, 34.65], [2.2, 9.75, 46.55], [0.21, 6.93, 45.58], [0.21, 9.38, 44.78], [2.2, 5.83, 44.03], [2.2, 8.3, 43.54], [0.22, 5.55, 42.38], [2.2, 6.88, 41.47], [4.2, 8.25, 40.58], [2.2, 5.45, 39.4], [2.21, 7.91, 38.9], [4.21, 9.37, 38.09], [0.18, 6.85, 37.47], [2.2, 8.98, 36.49], [0.38, 0.46, 35.46], [2.2, 4.75, 46.55], [0.21, 1.93, 45.58], [0.21, 4.38, 44.78], [2.2, 0.83, 44.03], [2.2, 3.3, 43.54], [0.22, 0.56, 42.38], [2.2, 1.88, 41.47], [4.18, 3.25, 40.59], [2.2, 0.45, 39.42], [2.2, 2.92, 38.85], [4.21, 4.37, 38.1], [0.19, 1.88, 37.51], [2.28, 4.08, 36.38], [0.34, 5.34, 35.53], [6.17, 9.75, 46.55], [4.18, 6.93, 45.58], [4.18, 9.38, 44.78], [6.17, 5.83, 44.03], [6.17, 8.3, 43.54], [4.19, 5.55, 42.38], [6.17, 6.88, 41.47], [0.2, 8.25, 40.57], [6.2, 5.45, 39.41], [6.18, 7.95, 38.78], [0.21, 9.36, 38.03], [4.22, 6.85, 37.48], [6.17, 9.37, 36.36], [4.01, 0.48, 35.5], [6.17, 4.75, 46.55], [4.18, 1.93, 45.58], [4.18, 4.38, 44.78], [6.17, 0.83, 44.03], [6.17, 3.3, 43.54], [4.19, 0.56, 42.38], [6.17, 1.88, 41.47], [0.23, 3.25, 40.58], [6.19, 0.45, 39.46], [6.18, 2.94, 38.91], [0.23, 4.37, 38.05], [4.23, 1.88, 37.52], [6.2, 4.08, 36.33], [4.19, 5.4, 35.44]], "largest_force_eV_per_A": 0.066}, "notes_on_the_results": {"warnings": ["The joined cell has rearranged, moving an atom of S in AsS₂ by 2.2 Å, and another search could end elsewhere.", "The crystals have begun to react or mix, and the values include that. These atoms have lost at least half of their shortest bonds to their own crystal, and are bonded to the other: 2 S of AsS₂ (from S to Ni), 1 S of AsS₂ (from As to Ni) and 1 As of AsS₂ (from S to Ni).", "Alone, the slab of Ni₃Sn₄ has rearranged, moving an atom of Ni by 2.5 Å. Its bare levels are that slab's, and the work is measured against it.", "The joined cell is the search's own, and wasn't started again from the lower bare film, so it may not be the lowest. A lower one would have a higher work, and could have another line-up and dipole.", "The comparison with measurements had each search's own bare slabs and joined cell, so it doesn't test a work that is found this way."]}, "run_times": ["structure search with the learned potential PET-MAD and D3 (152 atoms): 511 s on 16 vCPUs (AMD EPYC).", "r²SCAN+rVV10 potentials and edges of a bulk crystal in our DFT code (24 atoms): 21 s on 16 vCPUs (Intel Xeon).", "HSE06 band edges of a bulk crystal in our DFT code (24 atoms): 20 s on 16 vCPUs (AMD EPYC).", "r²SCAN+rVV10 relaxation of a slab in our DFT code, 7 runs (56 to 152 atoms): 53 to 1,330 s each on 16 vCPUs (AMD EPYC, Intel Xeon).", "r²SCAN+rVV10 single point of a slab in our DFT code, 7 runs (56 to 152 atoms): 104 to 1,202 s each on 16 vCPUs (AMD EPYC, Intel Xeon).", "r²SCAN+rVV10 relaxation of the film that starts from the table's slab in our DFT code (56 atoms): 96 s on 16 vCPUs (Intel Xeon).", "r²SCAN+rVV10 single point of the film that starts from the table's slab in our DFT code (56 atoms): 162 s on 16 vCPUs (Intel Xeon).", "HSE06 band edges of AsS₂, at listed points and over the zone, in our DFT code (24 atoms): 24 s on 16 vCPUs (AMD EPYC)."]}